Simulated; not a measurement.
{"series": "Adsorption of the compounds MCp2 on bare AlN(10-10)", "what_changes": "the central atom M", "about": "These values are gathered from the members' own records, and the series may have further members that aren't given here. A pair of members is compared in the methods that have both. The methods disagree on it if two put it in opposite orders, each by more than any stated margin, and it's otherwise too close to tell if one is within that margin. Signs are counted likewise. A percentage is null where the mean size is within the margin. Agreement between methods doesn't show that they're right.", "quantities": [{"quantity": "adsorption energy, in eV", "methods_and_checks": ["Plane-wave PAW DFT, with one adsorbate in a periodic slab's cell. A learned potential proposed the poses, r²SCAN+rVV10 relaxed the best, and the other functionals took its lowest structure, which they relaxed again on metals and left as it was elsewhere, so another form may be lower in them. Each value is for the lowest structure found in which the adsorbate stays whole, counted from the clean slab and the free adsorbate, and is negative for binding. A member that reacted in every start, or in effect in its lowest structure, is missing. Reactions weren't searched for and no barrier was calculated, so a member with no remark on a lower product may be only metastable too. Members can also differ in their cell, as each one's coverage shows, and unlike surfaces in their slab's thickness and in how fully they're ended."], "members": [{"member": "MgCp2", "note": "1.1 per nm²; Mg bonded to the surface's Al at 2.62 Å, with 3 Mg–C bonds much stretched; its class is unchecked against measurements; its own record has a doubt", "r²SCAN+rVV10": -3.49, "rev-vdW-DF2": -3.21, "RPBE-D3": -3.38, "HSE06-D3": -3.93, "ωB97M-V": -3.6}, {"member": "CoCp2", "note": "1.1 per nm²; Co bonded to the surface's N at 1.98 Å, with 4 Co–C bonds much stretched; the search also met a lower product of a reaction, at -3.66 eV in r²SCAN+rVV10; its class is unchecked against measurements; its own record has a doubt", "r²SCAN+rVV10": -1.97, "rev-vdW-DF2": -1.76, "RPBE-D3": -1.85, "HSE06-D3": -2.4, "ωB97M-V": -2.06}], "agreement": {"margin": 0.05, "all methods": {"on_each_member's_sign": {"agree": 2, "disagree": 0}, "on_each_pair's_order": {"agree": 1, "disagree": 0}}, "rev-vdW-DF2 against r²SCAN+rVV10": {"on_each_member's_sign": {"agree": 2, "disagree": 0}, "on_each_pair's_order": {"agree": 1, "disagree": 0}, "mean_difference": 0.245, "mean_absolute_difference_as_percent_of_the_mean_size": 9.0, "mean_absolute_difference_in_changes_between_members_as_percent_of_their_mean_size": 4.6}, "RPBE-D3 against r²SCAN+rVV10": {"on_each_member's_sign": {"agree": 2, "disagree": 0}, "on_each_pair's_order": {"agree": 1, "disagree": 0}, "mean_difference": 0.115, "mean_absolute_difference_as_percent_of_the_mean_size": 4.2, "mean_absolute_difference_in_changes_between_members_as_percent_of_their_mean_size": 0.7}, "HSE06-D3 against r²SCAN+rVV10": {"on_each_member's_sign": {"agree": 2, "disagree": 0}, "on_each_pair's_order": {"agree": 1, "disagree": 0}, "mean_difference": -0.435, "mean_absolute_difference_as_percent_of_the_mean_size": 15.9, "mean_absolute_difference_in_changes_between_members_as_percent_of_their_mean_size": 0.7}, "ωB97M-V against r²SCAN+rVV10": {"on_each_member's_sign": {"agree": 2, "disagree": 0}, "on_each_pair's_order": {"agree": 1, "disagree": 0}, "mean_difference": -0.1, "mean_absolute_difference_as_percent_of_the_mean_size": 3.7, "mean_absolute_difference_in_changes_between_members_as_percent_of_their_mean_size": 1.3}}}]}